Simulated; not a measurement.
{"material": "Ibam SiS₂(110) on I4/mmm Ba₂ZrO₄(110)", "family": "junctions of semiconductors and insulators", "design": {"substrate": "Ba2ZrO4", "film": "SiS2", "fit": 1}, "method": "One abrupt interface between two stoichiometric slabs in vacuum, at 0 K, with the film strained to the substrate. Indices are on the axes of each space group's standard setting. Each crystal was relaxed beforehand in r²SCAN+rVV10 in VASP. The learned potential PET-MAD ranked its faces and endings, and with D3 chose the arrangement, and but for magnetic metals and some other magnets set the film's thinning and inner displacements and each slab's far face, which DFT holds as they are. r²SCAN+rVV10 in our DFT code (PAW, 480 eV, dipole correction) relaxed up to 6 Å on each side of the interface, and the same atoms of each slab alone, for up to three pairs of endings. The values are those of the pair with the highest work of separation less the cost of its two cuts, which is the potential's less what the bare slabs gain in DFT. Band edges are those of the unstrained bulk crystals in HSE06, plus any spin–orbit shift from r²SCAN in VASP, lined up by the atoms' potentials in each slab's middle, and followed to the interface along any field there.", "check_against_measurements": {"summary": "The valence offsets were compared with published measurements on 103 pairs, whatever face was measured, and the conduction offsets on 40, many of them derived from measured gaps. They were 0.91 and 0.93 eV off (root mean square). Half of the valence offsets were within 0.38 eV, but 19 missed by over 1 eV, and the worst by 3.9 eV. Sorted afterwards, those with a face that is said to be made neutral by a partly filled plane, or with a warning of a field, did no better than predicting no change, and those with a gap of over 6 eV were about 1.2 eV off. The work and the dipole are unchecked. About a fifth of the library was added after this comparison: most of its magnets, ordered alloys and semimetals, every crystal of over 24 atoms, and those with Pr, Nd or a noble gas.", "properties": {"valence offset": {"bar": "missed, with a mean error in a change of 0.92 eV, against a bar of 0.35 and 1.76 for predicting no change", "least_change_taken_as_resolved": "0.95 eV"}, "conduction offset": {"bar": "missed, with a mean error in a change of 0.70 eV, against a bar of 0.35 and 1.42 for predicting no change", "least_change_taken_as_resolved": "0.95 eV"}}}, "known_limit": "Our DFT code often warns that a k-mesh, which is shifted off Γ, lacks the crystal's symmetry. For 107 bulk crystals with that warning, the HSE06 gaps were within 0.1 eV of VASP's. Its effect on the slabs is untested.", "warnings": ["Nothing tests how far the two crystals would react in time, or whether this interface could be grown. Other faces, endings or oxygen contents can give very different values."], "caution": "Some of these results are doubtful; see the notes after them.", "substrate": {"formula": "Ba2ZrO4", "space_group": "I4/mmm", "lattice_lengths_A": [4.182, 4.182, 13.431], "face": "(110)", "cells_in_the_ending": 1, "outer_planes_before_relaxing": "O, Ba₂ZrO₂ at 1.5 Å, O₂ at 3.0 Å (the cut goes through a plane of O₂, and leaves it partly filled, with O)", "on_the_relaxed_bare_face": "each element's outermost atom lies at a depth of 0.0 Å for O, 1.1 Å for Zr and 1.1 Å for Ba", "hse06_gap_eV": 4.61, "r2scan_rvv10_gap_without_spin_orbit_coupling_eV": 3.61, "spin_orbit_coupling_included": true, "bare_ionisation_energy_eV": 6.25, "bare_electron_affinity_eV": 1.64}, "film": {"formula": "SiS2", "space_group": "Ibam", "lattice_lengths_A": [5.58, 9.494, 5.525], "face": "(110)", "cells_in_the_ending": 1, "outer_planes_before_relaxing": "S, S at 1.1 Å, Si₂ at 1.6 Å, S at 2.0 Å", "on_the_relaxed_bare_face": "each element's outermost atom lies at a depth of 0.0 Å for S and 1.6 Å for Si", "note": "The lattice lengths are the unstrained crystal's, and the bare levels the strained film's.", "hse06_gap_eV": 3.88, "r2scan_rvv10_gap_without_spin_orbit_coupling_eV": 3.13, "spin_orbit_coupling_included": false, "bare_ionisation_energy_eV": 6.85, "bare_electron_affinity_eV": 2.97}, "fit": "4 cells of SiS₂(110) on 3 of Ba₂ZrO₄(110), with [1-1-1] along [1-10], in 119.1 Å² and 243 atoms; the film is strained by +2.4% and −4.4% in the plane and +0.8% along its normal", "values": {"valence_offset_eV": -0.93, "conduction_offset_eV": -1.66, "work_of_separation_J_per_m2": 0.27, "shortest_distance_across_A": 2.96, "interface_dipole_eV": -0.33, "alignment": "staggered (type II), with the lower conduction edge in SiS₂ and the higher valence edge in Ba₂ZrO₄"}, "standard_errors": {}, "definitions": {"valence_offset_eV": "The film's valence edge less the substrate's.", "conduction_offset_eV": "The film's conduction edge less the substrate's.", "work_of_separation_J_per_m2": "The energy to part the interface into two relaxed slabs, with the film still strained.", "shortest_distance_across_A": "The shortest distance between an atom of the substrate and one of the film.", "interface_dipole_eV": "How far joining raises the film's levels against the substrate's, from where a common vacuum level puts them."}, "search": ["the learned potential PET-MAD, with D3's dispersion, relaxed 32 placings, and has a work of separation of 0.40 J/m² for this one", "Ba₂ZrO₄ ends, before relaxing and in one cell of its face, in O, Ba₂ZrO₂ at 1.5 Å, O₂ at 3.0 Å (the cut goes through a plane of O₂, and leaves it partly filled, with O)", "SiS₂ ends, before relaxing and in one cell of its face, in S, S at 1.1 Å, Si₂ at 1.6 Å, S at 2.0 Å"], "other_endings": [], "bonding": "shortest distance across 2.96 Å (S–Zr, the film's atom first); contacts within 1.17 times their covalent radii and 0.7 Å of both atoms' shortest: S–Zr 1.7 per nm² at 2.96–3.06 Å, S–Ba 4.2 per nm² at 3.35–3.73 Å", "structure": {"cell_A": [[5.914, 0.0, 0.0], [-2.957, 20.146, 0.0], [0.0, 0.0, 53.76]], "symbols": "O Ba Ba Zr O O O O Ba Ba Zr O O O O Ba Ba Zr O O O O Ba Ba Zr O O O O Ba Ba Zr O O O O Ba Ba Zr O O O O Ba Ba Zr O O O O Ba Ba Zr O O O O Ba Ba Zr O O O O Ba Ba Zr O O O O Ba Ba Zr O O O O Ba Ba Zr O O O O Ba Ba Zr O O O O Ba Ba Zr O O O O Ba Ba Zr O O O O Ba Ba Zr O O O O Ba Ba Zr O O O O Ba Ba Zr O O O O Ba Ba Zr O O O O Ba Ba Zr O O O O Ba Ba Zr O O O S S Si Si S S S S Si Si S S S S Si Si S S S S Si Si S S S S Si Si S S S S Si Si S S S S Si Si S S S S Si Si S S S S Si Si S S S S Si Si S S S S Si Si S S S S Si Si S S S S Si Si S S S S Si Si S S S S Si Si S S S S Si Si S S", "substrate_atoms": 147, "positions_from_the_learned_potential_A": [[3.99, 0.0, 7.24], [-0.13, 4.67, 8.32], [2.83, 2.06, 8.32], [5.64, 0.0, 8.29], [0.18, 2.02, 8.28], [3.14, 4.7, 8.27], [1.61, 0.0, 9.67], [1.64, 20.14, 9.96], [2.97, 4.74, 11.28], [0.01, 1.98, 11.28], [-0.03, 20.15, 11.24], [2.96, 2.13, 11.23], [-0.0, 4.59, 11.23], [4.44, 0.0, 12.75], [1.48, 0.0, 12.75], [-0.0, 4.73, 14.22], [2.96, 1.98, 14.22], [0.0, 0.0, 14.22], [0.0, 2.12, 14.22], [2.96, 4.6, 14.22], [1.48, 0.0, 15.7], [4.44, 0.0, 15.7], [2.96, 4.73, 17.18], [0.0, 1.98, 17.18], [2.96, 0.0, 17.18], [2.96, 2.12, 17.18], [0.0, 4.6, 17.18], [4.44, 0.0, 18.66], [1.48, 0.0, 18.66], [-0.0, 4.73, 20.14], [2.96, 1.98, 20.14], [0.0, 0.0, 20.14], [0.0, 2.12, 20.14], [2.96, 4.6, 20.14], [1.48, 0.0, 21.62], [4.44, 0.0, 21.62], [2.98, 4.72, 23.1], [0.02, 1.98, 23.09], [2.93, 0.0, 23.14], [2.92, 2.13, 23.08], [0.0, 4.6, 23.1], [4.6, 0.04, 24.37], [-1.34, 20.14, 24.73], [-0.08, 4.68, 26.1], [2.81, 2.06, 26.13], [2.67, 20.14, 26.07], [0.14, 2.04, 26.05], [3.17, 4.69, 25.91], [1.02, 20.14, 27.08], [1.03, 6.72, 7.24], [2.83, 11.38, 8.32], [-0.13, 8.77, 8.32], [2.68, 6.72, 8.29], [3.14, 8.74, 8.28], [0.18, 11.41, 8.27], [4.57, 6.72, 9.67], [1.64, 6.71, 9.96], [0.02, 11.46, 11.28], [2.97, 8.69, 11.28], [-0.03, 6.72, 11.24], [0.0, 8.84, 11.23], [2.95, 11.3, 11.23], [1.48, 6.72, 12.75], [4.44, 6.72, 12.75], [2.96, 11.45, 14.22], [0.0, 8.7, 14.22], [2.96, 6.72, 14.22], [2.96, 8.83, 14.22], [0.0, 11.31, 14.22], [4.44, 6.72, 15.7], [1.48, 6.72, 15.7], [-0.0, 11.45, 17.18], [2.96, 8.7, 17.18], [-0.0, 6.72, 17.18], [-0.0, 8.83, 17.18], [2.96, 11.31, 17.18], [1.48, 6.72, 18.66], [4.44, 6.72, 18.66], [2.96, 11.45, 20.14], [-0.0, 8.7, 20.14], [2.96, 6.72, 20.14], [2.96, 8.83, 20.14], [-0.0, 11.31, 20.14], [4.44, 6.72, 21.62], [1.48, 6.72, 21.62], [0.02, 11.45, 23.09], [2.99, 8.72, 23.09], [-0.01, 6.72, 23.12], [0.0, 8.84, 23.07], [2.93, 11.3, 23.06], [1.67, 6.74, 24.39], [4.67, 6.73, 24.75], [2.84, 11.4, 26.15], [-0.03, 8.77, 26.05], [2.78, 6.73, 26.03], [3.14, 8.78, 25.94], [0.17, 11.4, 26.02], [1.21, 6.74, 27.18], [-1.93, 13.44, 7.24], [-0.13, 18.1, 8.32], [2.83, 15.49, 8.32], [-0.28, 13.43, 8.29], [0.18, 15.45, 8.28], [3.14, 18.13, 8.27], [1.61, 13.43, 9.67], [-1.32, 13.43, 9.96], [2.97, 18.17, 11.28], [0.01, 15.41, 11.28], [2.93, 13.43, 11.24], [2.96, 15.56, 11.23], [-0.0, 18.02, 11.23], [-1.48, 13.43, 12.75], [1.48, 13.43, 12.75], [-0.0, 18.16, 14.22], [2.96, 15.41, 14.22], [0.0, 13.43, 14.22], [0.0, 15.55, 14.22], [2.96, 18.03, 14.22], [1.48, 13.43, 15.7], [-1.48, 13.43, 15.7], [2.96, 18.16, 17.18], [-0.0, 15.41, 17.18], [2.96, 13.43, 17.18], [2.96, 15.55, 17.18], [-0.0, 18.03, 17.18], [-1.48, 13.43, 18.66], [1.48, 13.43, 18.66], [-0.0, 18.16, 20.14], [2.96, 15.41, 20.14], [0.0, 13.43, 20.14], [0.0, 15.55, 20.14], [2.96, 18.03, 20.14], [1.48, 13.43, 21.62], [-1.48, 13.43, 21.62], [2.96, 18.17, 23.1], [0.0, 15.42, 23.1], [2.93, 13.42, 23.13], [2.96, 15.54, 23.11], [-0.01, 18.03, 23.09], [-1.33, 13.39, 24.4], [1.65, 13.42, 24.73], [-0.16, 18.09, 26.12], [2.85, 15.47, 26.07], [-0.24, 13.44, 26.05], [0.1, 15.5, 25.89], [3.02, 18.09, 25.95], [-1.84, 13.43, 27.16], [5.29, 3.44, 46.52], [4.68, 6.72, 45.3], [4.46, 2.3, 44.92], [-0.36, 4.82, 44.91], [1.65, 5.43, 44.56], [4.73, 3.68, 43.32], [4.05, 6.92, 41.63], [1.18, 5.19, 40.49], [3.16, 5.81, 40.04], [2.04, 3.29, 40.04], [4.02, 3.91, 39.6], [1.15, 2.18, 38.46], [0.61, 5.62, 36.78], [3.64, 3.9, 35.64], [-0.29, 4.51, 35.2], [4.5, 2.0, 35.2], [0.58, 2.62, 34.76], [-0.07, 5.92, 33.6], [3.18, 4.27, 31.92], [0.34, 2.1, 31.14], [2.21, 2.94, 30.58], [2.97, 5.58, 30.24], [4.81, 6.28, 29.38], [1.93, 4.27, 28.93], [1.6, 8.48, 46.52], [0.98, 11.76, 45.3], [0.77, 7.33, 44.92], [1.86, 9.86, 44.91], [3.87, 10.46, 44.56], [1.03, 8.71, 43.32], [0.36, 11.95, 41.63], [3.39, 10.23, 40.49], [-0.54, 10.84, 40.04], [4.26, 8.33, 40.04], [0.33, 8.94, 39.6], [3.37, 7.22, 38.46], [2.82, 10.66, 36.78], [-0.05, 8.93, 35.64], [1.93, 9.55, 35.2], [0.81, 7.04, 35.2], [2.79, 7.65, 34.76], [2.13, 10.96, 33.6], [-0.87, 9.03, 31.87], [2.1, 7.46, 30.75], [4.05, 8.1, 30.21], [-0.59, 10.58, 30.46], [1.43, 11.1, 29.99], [4.3, 9.69, 28.8], [3.82, 13.51, 46.52], [3.2, 16.8, 45.3], [2.98, 12.37, 44.92], [-1.84, 14.89, 44.91], [0.17, 15.5, 44.56], [3.25, 13.75, 43.32], [2.57, 16.99, 41.63], [-0.3, 15.26, 40.49], [1.68, 15.88, 40.04], [0.56, 13.37, 40.04], [2.54, 13.98, 39.6], [-0.33, 12.25, 38.46], [-0.87, 15.7, 36.78], [2.16, 13.97, 35.64], [-1.76, 14.59, 35.2], [3.03, 12.07, 35.2], [-0.9, 12.69, 34.76], [-1.55, 15.99, 33.6], [1.59, 14.27, 31.91], [-1.34, 12.5, 30.99], [0.64, 13.03, 30.46], [1.87, 15.53, 30.21], [-2.04, 16.02, 29.68], [0.85, 14.32, 28.77], [0.12, 18.55, 46.52], [2.46, 1.69, 45.3], [-0.71, 17.41, 44.92], [0.38, 19.93, 44.91], [5.34, 0.39, 44.56], [-0.45, 18.78, 43.32], [1.83, 1.88, 41.63], [4.87, 0.15, 40.49], [0.94, 0.77, 40.04], [2.78, 18.4, 40.04], [-1.15, 19.02, 39.6], [1.89, 17.29, 38.46], [4.3, 0.59, 36.78], [-1.53, 19.01, 35.64], [0.45, 19.62, 35.2], [-0.67, 17.11, 35.2], [1.32, 17.73, 34.76], [3.64, 0.87, 33.6], [-1.93, 18.92, 31.91], [1.08, 17.5, 30.38], [3.16, 17.96, 30.2], [1.37, 0.35, 30.52], [3.27, 1.17, 30.04], [-2.2, 19.44, 28.77]], "relaxed_positions_A": [[3.99, 0.0, 7.24], [-0.13, 4.67, 8.32], [2.83, 2.06, 8.32], [5.64, 0.0, 8.29], [0.18, 2.02, 8.28], [3.14, 4.7, 8.27], [1.61, 0.0, 9.67], [1.64, 20.14, 9.96], [2.97, 4.74, 11.28], [0.01, 1.98, 11.28], [-0.03, 20.15, 11.24], [2.96, 2.13, 11.23], [-0.0, 4.59, 11.23], [4.44, 0.0, 12.75], [1.48, 0.0, 12.75], [0.0, 4.73, 14.22], [2.96, 1.98, 14.22], [0.0, 0.0, 14.22], [0.0, 2.12, 14.22], [2.96, 4.6, 14.22], [1.48, 0.0, 15.7], [4.44, 0.0, 15.7], [2.96, 4.73, 17.18], [0.0, 1.98, 17.18], [2.96, 0.0, 17.18], [2.96, 2.12, 17.18], [0.0, 4.6, 17.18], [4.44, 0.0, 18.66], [1.48, 0.0, 18.66], [0.0, 4.73, 20.14], [2.96, 1.98, 20.14], [0.0, 0.0, 20.14], [0.0, 2.12, 20.14], [2.96, 4.6, 20.14], [1.48, 0.0, 21.62], [4.44, 0.0, 21.62], [2.98, 4.72, 23.08], [0.02, 1.97, 23.08], [2.92, 0.0, 23.12], [2.92, 2.12, 23.11], [0.01, 4.6, 23.14], [4.57, 0.05, 24.4], [-1.37, 20.14, 24.7], [-0.05, 4.68, 26.02], [2.85, 2.04, 26.04], [2.68, 20.14, 26.06], [0.17, 2.02, 26.09], [3.2, 4.68, 25.92], [1.03, 20.13, 27.1], [1.03, 6.72, 7.24], [2.83, 11.38, 8.32], [-0.13, 8.77, 8.32], [2.68, 6.72, 8.29], [3.14, 8.74, 8.28], [0.18, 11.41, 8.27], [4.57, 6.72, 9.67], [1.64, 6.71, 9.96], [0.02, 11.46, 11.28], [2.97, 8.69, 11.28], [-0.03, 6.72, 11.24], [0.0, 8.84, 11.23], [2.95, 11.3, 11.23], [1.48, 6.72, 12.75], [4.44, 6.72, 12.75], [2.96, 11.45, 14.22], [0.0, 8.7, 14.22], [2.96, 6.72, 14.22], [2.96, 8.83, 14.22], [0.0, 11.31, 14.22], [4.44, 6.72, 15.7], [1.48, 6.72, 15.7], [0.0, 11.45, 17.18], [2.96, 8.7, 17.18], [0.0, 6.72, 17.18], [0.0, 8.83, 17.18], [2.96, 11.31, 17.18], [1.48, 6.72, 18.66], [4.44, 6.72, 18.66], [2.96, 11.45, 20.14], [0.0, 8.7, 20.14], [2.96, 6.72, 20.14], [2.96, 8.83, 20.14], [0.0, 11.31, 20.14], [4.44, 6.72, 21.62], [1.48, 6.72, 21.62], [0.03, 11.45, 23.08], [2.99, 8.71, 23.08], [-0.01, 6.72, 23.1], [0.02, 8.84, 23.11], [2.94, 11.31, 23.1], [1.64, 6.72, 24.42], [4.65, 6.74, 24.73], [2.89, 11.4, 26.06], [0.01, 8.75, 26.0], [2.8, 6.72, 26.01], [3.16, 8.76, 25.95], [0.2, 11.4, 26.02], [1.25, 6.71, 27.22], [-1.93, 13.44, 7.24], [-0.13, 18.1, 8.32], [2.83, 15.49, 8.32], [-0.28, 13.43, 8.29], [0.18, 15.45, 8.28], [3.14, 18.13, 8.27], [1.61, 13.43, 9.67], [-1.32, 13.43, 9.96], [2.97, 18.17, 11.28], [0.01, 15.41, 11.28], [2.93, 13.43, 11.24], [2.96, 15.56, 11.23], [-0.0, 18.02, 11.23], [-1.48, 13.43, 12.75], [1.48, 13.43, 12.75], [0.0, 18.16, 14.22], [2.96, 15.41, 14.22], [0.0, 13.43, 14.22], [0.0, 15.55, 14.22], [2.96, 18.03, 14.22], [1.48, 13.43, 15.7], [-1.48, 13.43, 15.7], [2.96, 18.16, 17.18], [0.0, 15.41, 17.18], [2.96, 13.43, 17.18], [2.96, 15.55, 17.18], [0.0, 18.03, 17.18], [-1.48, 13.43, 18.66], [1.48, 13.43, 18.66], [0.0, 18.16, 20.14], [2.96, 15.41, 20.14], [0.0, 13.43, 20.14], [0.0, 15.55, 20.14], [2.96, 18.03, 20.14], [1.48, 13.43, 21.62], [-1.48, 13.43, 21.62], [2.96, 18.18, 23.09], [0.01, 15.41, 23.09], [2.93, 13.42, 23.11], [2.98, 15.54, 23.14], [0.01, 18.03, 23.13], [-1.34, 13.38, 24.42], [1.64, 13.43, 24.71], [-0.13, 18.1, 26.03], [2.88, 15.46, 26.0], [-0.21, 13.43, 26.04], [0.13, 15.48, 25.9], [3.04, 18.09, 25.97], [-1.8, 13.42, 27.19], [5.32, 3.41, 46.52], [4.7, 6.7, 45.3], [4.49, 2.27, 44.92], [-0.34, 4.79, 44.91], [1.67, 5.4, 44.56], [4.75, 3.65, 43.32], [4.07, 6.89, 41.62], [1.2, 5.16, 40.49], [3.18, 5.78, 40.04], [2.06, 3.26, 40.04], [4.04, 3.88, 39.6], [1.17, 2.15, 38.46], [0.63, 5.6, 36.78], [3.66, 3.87, 35.64], [-0.26, 4.49, 35.2], [4.53, 1.97, 35.2], [0.6, 2.59, 34.76], [-0.06, 5.89, 33.61], [3.13, 4.31, 31.9], [0.34, 2.12, 31.13], [2.2, 2.96, 30.55], [2.95, 5.61, 30.19], [4.83, 6.29, 29.42], [1.94, 4.27, 28.88], [1.62, 8.45, 46.52], [1.0, 11.73, 45.3], [0.79, 7.31, 44.92], [1.88, 9.83, 44.91], [3.89, 10.43, 44.56], [1.05, 8.68, 43.32], [0.38, 11.93, 41.62], [3.41, 10.2, 40.49], [-0.51, 10.81, 40.04], [4.28, 8.3, 40.04], [0.35, 8.92, 39.6], [3.39, 7.19, 38.46], [2.84, 10.63, 36.78], [-0.03, 8.9, 35.64], [1.95, 9.52, 35.2], [0.83, 7.01, 35.2], [2.82, 7.62, 34.76], [2.15, 10.94, 33.62], [-0.92, 9.04, 31.86], [2.08, 7.49, 30.68], [4.04, 8.13, 30.17], [-0.61, 10.6, 30.44], [1.41, 11.12, 30.04], [4.31, 9.71, 28.77], [3.84, 13.48, 46.52], [3.22, 16.77, 45.3], [3.01, 12.34, 44.92], [-1.82, 14.86, 44.91], [0.19, 15.47, 44.56], [3.27, 13.72, 43.32], [2.6, 16.96, 41.62], [-0.28, 15.23, 40.49], [1.7, 15.85, 40.04], [0.58, 13.34, 40.04], [2.57, 13.95, 39.6], [-0.31, 12.22, 38.46], [-0.85, 15.67, 36.78], [2.19, 13.94, 35.64], [-1.74, 14.56, 35.2], [3.05, 12.04, 35.2], [-0.88, 12.66, 34.76], [-1.53, 15.96, 33.61], [1.56, 14.29, 31.92], [-1.36, 12.51, 30.99], [0.62, 13.05, 30.46], [1.86, 15.53, 30.2], [-2.04, 16.03, 29.7], [0.83, 14.34, 28.77], [0.14, 18.52, 46.52], [2.48, 1.66, 45.3], [-0.69, 17.38, 44.92], [0.4, 19.9, 44.91], [5.37, 0.36, 44.56], [-0.43, 18.76, 43.32], [1.86, 1.85, 41.62], [4.89, 0.12, 40.49], [0.96, 0.74, 40.04], [2.8, 18.37, 40.04], [-1.13, 18.99, 39.6], [1.91, 17.26, 38.46], [4.32, 0.56, 36.78], [-1.51, 18.98, 35.64], [0.48, 19.59, 35.2], [-0.65, 17.08, 35.2], [1.34, 17.7, 34.76], [3.65, 0.85, 33.61], [-1.94, 18.94, 31.91], [1.08, 17.51, 30.41], [3.15, 17.98, 30.18], [1.36, 0.36, 30.5], [3.26, 1.18, 30.06], [-2.23, 19.45, 28.76]], "largest_force_eV_per_A": 0.043}, "notes_on_the_results": {"warnings": ["Ba₂ZrO₄'s bare levels, and so the dipole, are those of its partly filled plane, and may be far from a real surface's. So may the line-up, where the crystals hardly bond."]}, "run_times": ["structure search with the learned potential PET-MAD and D3 (243 atoms): 658 s on 16 vCPUs (AMD EPYC).", "r²SCAN+rVV10 potentials and edges of a bulk crystal in our DFT code, 2 runs (6 to 7 atoms): 4 to 8 s each on 16 vCPUs (AMD EPYC).", "HSE06 band edges of a bulk crystal in our DFT code, 2 runs (6 to 7 atoms): 7 to 9 s each on 16 vCPUs (AMD EPYC).", "r²SCAN+rVV10 relaxation of a slab in our DFT code, 3 runs (96 to 243 atoms): 74 to 3,228 s each on 16 vCPUs (AMD EPYC, Intel Xeon).", "r²SCAN+rVV10 single point of a slab in our DFT code, 3 runs (96 to 243 atoms): 68 to 366 s each on 16 vCPUs (AMD EPYC, Intel Xeon)."]}